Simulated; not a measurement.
{"subject": "Diffusion of Cl along the Σ11 (113)[1-10] symmetric tilt boundary of Cu (fcc)", "series": ["Solutes and the host's own atoms diffusing along the Σ11 (113)[1-10] symmetric tilt boundary of Cu (fcc), in which the moving element changes", "Diffusion of Cl along grain boundaries of Cu (fcc), in which the boundary changes", "Diffusion of Cl along the Σ11 (113)[1-10] symmetric tilt boundary of metals, in which the host changes"], "method": "Plane-wave PAW r²SCAN, at a cutoff of 450 eV, with no spin–orbit coupling, zero-point energy, tunnelling or entropy. The periodic cell has 176 sites and one defect, 9.8 Å from its images. Its size is fixed, as are the atoms at its second boundary, 12.0 Å away. The perfect crystal's cell has 108 sites, and meshes that are about as dense. A learned potential proposed the defect's forms and the hops between them, some of several atoms at once, within about 4.5 Å of the boundary. An optimiser of ours then relaxed on r²SCAN's forces the forms that might be lowest, and the forms and saddles of the lowest routes, aiming at 0.03 eV/Å, on 4 k-points and with a Gaussian smearing of 0.25 eV. Those runs had no spin. It passed by those of the host's hops that the potential, corrected by the case's DFT results, put about 0.3 eV or more under their route's top. Hops in which atoms pass from site to site in a ring round the cell were left out. Each relaxed hop was traced from end to end, in steps that move no atom by more than about 1 Å, so a short one may have no points but its ends and its top. No frequencies were calculated. Each energy is a single point on 30 k-points, with a search for lower electronic states, extrapolated from a smearing of 0.15 eV. There the program solves a few k-points and interpolates to the rest, and the search's trials take a coarser mesh. The other methods are such single points on r²SCAN's deciding structures, on 30 k-points, scaled to their own volume of Cu: PBEsol (390 eV, lengths × 0.9964) and RPBE (390 eV, lengths × 1.0269). Lengths, charges and moments are r²SCAN's. A route is a chain of hops that carries Cl on without end, at least partly along the named direction, and its migration barrier is its highest point over that defect's lowest form. A guest and its vacancy or extra atom travel together, within about half the cell's width, so routes on which they part are left out. Each activation energy counts from the lowest state in its own cell, so where the boundary binds the mover it can have a higher one than the crystal and still carry more. An activation energy adds the cost of forming that defect from the lowest state of Cl in the same cell, with the host's atoms taken from or given to the perfect crystal.", "known_errors": "In random cases without a gap, a second search, twice as hard and on another potential, changed the easiest direction's value by 0.03 eV on average (2% of the mean value), and by over 0.1 eV in 4 of 32, and the other direction's by 0.02 eV on average (1% of the mean value), and by over 0.1 eV in 3 of 32. In tests, mostly of metals' grain boundaries, a new search in a cell of about twice the area changed the easiest direction's value by 0.15 eV on average (8% of the mean value), and by over 0.1 eV in 7 of 12, and the other direction's by 0.13 eV on average (6% of the mean value), and by over 0.1 eV in 3 of 11. One ordered boundary or interface at 0 K isn't a real one, which is more disordered and has many routes.", "lab_check": "This sort missed its lab check, of activation energies in metals. Differences between guests in one metal were off by 0.41 eV, or 148% of their measured size. Differences between metals' self-diffusion were off by 0.50 eV, or 54% of their measured size. Most guests' measurements are of the triple product, which includes segregation, and were compared with the route's top over the guest in the perfect crystal. The median of three of our higher-energy boundaries stood for a polycrystal. Each was taken in its easiest direction, though a real polycrystal needs the harder ones too.", "clean_boundary": {"method": "r²SCAN", "crystal": "fcc", "sigma": 11, "disorientation_deg": 50.48, "energy_J_m2": 0.348, "excess_volume_A": 0.14, "work_of_separation_J_m2": 3.36, "roomiest_hole_radius_A": 1.92, "roomiest_hole_radius_in_the_bulk_A": 1.79, "repeat_in_coincidence_cells": 1, "found_by": "A search of 2,376 trials on interatomic potentials, ranked by the learned PET-MAD, varied the grains' slide, the boundary's number of atoms and its repeat, at the crystal's composition. r²SCAN relaxed the lowest candidates, and this is the lowest of those that ended soundly, or the simplest that ties with it."}, "in_the_perfect_crystal": [{"defect": "Cl on a site", "searched": {"PET-MAD": {"starts": 5, "forms": 1}, "r²SCAN": {"forms": 1}}, "forms": [{"form": "A", "Cl": {"neighbours_A": {"Cu": [2.6, 2.6, 2.6, 2.61, 2.61, 2.61, 2.61, 2.62, 2.62, 2.62, 2.62, 2.62]}, "next_atom_beyond_those_A": 3.58, "Voronoi_volume_A3": 12.6, "from_the_nearest_Cu_site_A": 0.01, "Bader_charge_e": -0.61}, "over_the_lowest_form_eV": {"r²SCAN": 0.0}}], "lowest_form_over_the_lowest_state_of_Cl_here_eV": {"r²SCAN": 0.0, "PBEsol": 0.0, "RPBE": 0.0}}, {"defect": "Cl in place of Cu, with one Cu vacancy", "searched": {"PET-MAD": {"starts": 20, "forms": 5, "paths": 17}, "r²SCAN": {"forms": 2, "paths": 1, "further_tops_looked_at": 3}}, "forms": [{"form": "A", "Cl": {"neighbours_A": {"Cu": [2.33, 2.33, 2.33, 2.33]}, "next_atom_beyond_those_A": 2.82, "Voronoi_volume_A3": 15.1, "from_the_nearest_Cu_site_A": 1.17, "Bader_charge_e": -0.59}, "emptiest_Cu_site_before_it_was_emptied": {"neighbours_A": {"Cu": [2.53, 2.53, 2.53, 2.53, 2.53, 2.53, 2.53, 2.53, 2.53, 2.53, 2.53, 2.53]}, "next_atom_beyond_those_A": 3.58, "Voronoi_volume_A3": 11.4}, "nearest_atom_to_that_site_now_A": 1.36, "Cl_to_that_A": 1.36, "over_the_lowest_form_eV": {"r²SCAN": 0.0}}, {"form": "B", "Cl": {"neighbours_A": {"Cu": [2.58, 2.58, 2.59, 2.59, 2.6, 2.6, 2.61, 2.62, 2.63, 2.63, 2.67, 2.68]}, "next_atom_beyond_those_A": 3.56, "Voronoi_volume_A3": 12.6, "from_the_nearest_Cu_site_A": 0.04, "Bader_charge_e": -0.61}, "emptiest_Cu_site_before_it_was_emptied": {"neighbours_A": {"Cu": [2.53, 2.53, 2.53, 2.53, 2.53, 2.53, 2.53, 2.53, 2.53, 2.53, 2.53, 2.53]}, "next_atom_beyond_those_A": 3.58, "Voronoi_volume_A3": 11.4}, "nearest_atom_to_that_site_now_A": 2.43, "Cl_to_that_A": 4.42, "over_the_lowest_form_eV": {"r²SCAN": 0.86}}], "lowest_form_over_the_lowest_state_of_Cl_here_eV": {"r²SCAN": 0.28, "PBEsol": 0.47, "RPBE": 0.24}, "main_hops": [{"hop": 1, "between_forms": ["A", "B"], "atoms_that_move_A": [["Cu", 2.44], ["Cl", 1.21]], "Cl_at_the_top": {"neighbours_A": {"Cu": [2.37, 2.4, 2.42, 2.52, 2.59, 2.71, 2.75, 2.82, 2.86, 2.86, 2.94]}, "next_atom_beyond_those_A": 3.04, "Voronoi_volume_A3": 13.3, "Bader_charge_e": -0.6}, "top_over_its_two_ends_eV": {"r²SCAN": [1.16, 0.3]}, "top_over_the_lowest_form_eV": {"r²SCAN": 1.16}}], "lowest_route_in_any_direction": {"hops_in_a_repeat": 7, "repeat_A": 2.53, "highest_hop": 1, "migration_barrier_eV": {"r²SCAN": 1.16, "PBEsol": 1.12, "RPBE": 1.01}}}, {"defect": "Cl as an interstitial, or on a site beside an interstitial Cu atom", "not_calculated": "The learned potential put this defect's forms, and any routes that it found, over 1 eV above another's."}], "at_the_boundary": [{"defect": "Cl on a site", "searched": {"PET-MAD": {"starts": 21, "forms": 5}, "r²SCAN": {"forms": 2}}, "forms": [{"form": "A", "Cl": {"height_A": 1.08, "neighbours_A": {"Cu": [2.34, 2.48, 2.49, 2.5, 2.61, 2.65, 2.7, 2.72, 2.77, 2.82, 2.84]}, "next_atom_beyond_those_A": 3.42, "Voronoi_volume_A3": 13.2, "from_the_nearest_Cu_site_A": 0.25, "Bader_charge_e": -0.61}, "over_the_lowest_form_eV": {"r²SCAN": 0.0}}], "lowest_form_over_the_lowest_state_of_Cl_here_eV": {"r²SCAN": 0.0, "PBEsol": 0.0, "RPBE": 0.0}}, {"defect": "Cl in place of Cu, with one Cu vacancy", "searched": {"PET-MAD": {"starts": 142, "forms": 97, "paths": 215}, "r²SCAN": {"forms": 6, "paths": 5, "further_tops_looked_at": 8}}, "forms": [{"form": "A", "Cl": {"height_A": 0.0, "neighbours_A": {"Cu": [2.4, 2.42, 2.44]}, "next_atom_beyond_those_A": 2.81, "Voronoi_volume_A3": 16.2, "from_the_nearest_Cu_site_A": 1.19, "Bader_charge_e": -0.58}, "emptiest_Cu_site_before_it_was_emptied": {"height_A": 1.19, "neighbours_A": {"Cu": [2.39, 2.49, 2.51, 2.51, 2.51, 2.51, 2.53, 2.53, 2.57, 2.59, 2.59]}, "next_atom_beyond_those_A": 3.48, "Voronoi_volume_A3": 11.8}, "nearest_atom_to_that_site_now_A": 1.2, "Cl_to_that_A": 1.2, "over_the_lowest_form_eV": {"r²SCAN": 0.0}}, {"form": "B", "Cl": {"height_A": 0.87, "neighbours_A": {"Cu": [2.36, 2.42, 2.42, 2.43, 2.53, 2.76, 2.77, 3.03, 3.04]}, "next_atom_beyond_those_A": 3.39, "Voronoi_volume_A3": 15.1, "from_the_nearest_Cu_site_A": 1.28, "Bader_charge_e": -0.6}, "emptiest_Cu_site_before_it_was_emptied": {"height_A": 1.19, "neighbours_A": {"Cu": [2.39, 2.49, 2.51, 2.51, 2.51, 2.51, 2.53, 2.53, 2.57, 2.59, 2.59]}, "next_atom_beyond_those_A": 3.48, "Voronoi_volume_A3": 11.8}, "nearest_atom_to_that_site_now_A": 1.34, "Cl_to_that_A": 1.34, "over_the_lowest_form_eV": {"r²SCAN": 0.01}}, {"form": "C", "Cl": {"height_A": 0.45, "neighbours_A": {"Cu": [2.3, 2.34, 2.36, 2.48, 2.62, 2.76]}, "next_atom_beyond_those_A": 3.03, "Voronoi_volume_A3": 15.5, "from_the_nearest_Cu_site_A": 0.98, "Bader_charge_e": -0.6}, "emptiest_Cu_site_before_it_was_emptied": {"height_A": 1.19, "neighbours_A": {"Cu": [2.39, 2.49, 2.51, 2.51, 2.51, 2.51, 2.53, 2.53, 2.57, 2.59, 2.59]}, "next_atom_beyond_those_A": 3.48, "Voronoi_volume_A3": 11.8}, "nearest_atom_to_that_site_now_A": 1.62, "Cl_to_that_A": 1.62, "over_the_lowest_form_eV": {"r²SCAN": 0.26}}, {"form": "D", "Cl": {"height_A": 0.73, "neighbours_A": {"Cu": [2.25, 2.26, 2.41, 2.47, 2.55, 2.71]}, "next_atom_beyond_those_A": 2.93, "Voronoi_volume_A3": 13.8, "from_the_nearest_Cu_site_A": 0.97, "Bader_charge_e": -0.61}, "emptiest_Cu_site_before_it_was_emptied": {"height_A": 1.19, "neighbours_A": {"Cu": [2.39, 2.49, 2.51, 2.51, 2.51, 2.51, 2.53, 2.53, 2.57, 2.59, 2.59]}, "next_atom_beyond_those_A": 3.48, "Voronoi_volume_A3": 11.8}, "nearest_atom_to_that_site_now_A": 2.06, "Cl_to_that_A": 2.56, "over_the_lowest_form_eV": {"r²SCAN": 0.63}}], "lowest_form_over_the_lowest_state_of_Cl_here_eV": {"r²SCAN": 0.15, "PBEsol": 0.3, "RPBE": 0.09}, "main_hops": [{"hop": 1, "between_forms": ["D", "A"], "atoms_that_move_A": [["Cu", 2.79], ["Cl", 1.13]], "Cl_at_the_top": {"height_A": 0.88, "neighbours_A": {"Cu": [2.28, 2.43, 2.48, 2.52, 2.6, 2.7, 2.77, 2.84, 2.84, 2.9, 2.91]}, "next_atom_beyond_those_A": 3.15, "Voronoi_volume_A3": 13.4, "Bader_charge_e": -0.61}, "top_over_its_two_ends_eV": {"r²SCAN": [0.38, 1.02]}, "top_over_the_lowest_form_eV": {"r²SCAN": 1.02}}, {"hop": 2, "between_forms": ["one that isn't listed", "one that isn't listed"], "atoms_that_move_A": [["Cu", 2.93], ["Cl", 1.49]], "Cl_at_the_top": {"height_A": 1.5, "neighbours_A": {"Cu": [2.22, 2.36, 2.38, 2.57, 2.58, 2.79]}, "next_atom_beyond_those_A": 2.91, "Voronoi_volume_A3": 14.6, "Bader_charge_e": -0.6}, "top_over_the_lowest_form_eV": {"r²SCAN": 1.2}}, {"hop": 3, "between_forms": ["one that isn't listed", "C"], "atoms_that_move_A": [["Cu", 2.64], ["Cl", 1.02]], "Cl_at_the_top": {"height_A": 0.21, "neighbours_A": {"Cu": [2.25, 2.41, 2.46, 2.55, 2.6, 2.75, 2.78, 2.81, 2.85, 2.85, 2.86]}, "next_atom_beyond_those_A": 3.39, "Voronoi_volume_A3": 13.4, "Bader_charge_e": -0.61}, "top_over_the_lowest_form_eV": {"r²SCAN": 1.24}}, {"hop": 4, "between_forms": ["A", "C"], "atoms_that_move_A": [["Cu", 2.85], ["Cl", 1.5]], "Cl_at_the_top": {"height_A": 0.91, "neighbours_A": {"Cu": [2.21, 2.55, 2.56, 2.64, 2.67, 2.68, 2.68, 2.71, 2.79, 2.82]}, "next_atom_beyond_those_A": 3.15, "Voronoi_volume_A3": 13.8, "Bader_charge_e": -0.61}, "top_over_its_two_ends_eV": {"r²SCAN": [1.25, 0.99]}, "top_over_the_lowest_form_eV": {"r²SCAN": 1.25}}], "lowest_route_along_[1-10]": {"hops_in_a_repeat": 4, "repeat_A": {"[1-10]": 2.53, "[33-2]": 0.0}, "highest_hop": 1, "migration_barrier_eV": {"r²SCAN": 1.02, "PBEsol": 0.97, "RPBE": 0.89}}, "lowest_route_along_[33-2]": {"hops_in_a_repeat": 6, "repeat_A": {"[1-10]": 1.26, "[33-2]": 4.19}, "highest_hop": 4, "migration_barrier_eV": {"r²SCAN": 1.25, "PBEsol": 1.27, "RPBE": 1.09}}}, {"defect": "Cl as an interstitial, or on a site beside an interstitial Cu atom", "searched": {"PET-MAD": {"starts": 117, "forms": 19, "paths": 327}, "r²SCAN": {"forms": 3, "paths": 4, "further_tops_looked_at": 22}}, "forms": [{"form": "A", "Cl": {"height_A": 0.0, "neighbours_A": {"Cu": [2.23, 2.23, 2.23, 2.23, 2.24, 2.24]}, "next_atom_beyond_those_A": 2.57, "Voronoi_volume_A3": 10.1, "from_the_nearest_Cu_site_A": 1.88, "Bader_charge_e": -0.72}, "over_the_lowest_form_eV": {"r²SCAN": 0.0}}, {"form": "B", "Cl": {"height_A": 0.0, "neighbours_A": {"Cu": [2.17, 2.19, 2.2, 2.3, 2.3]}, "next_atom_beyond_those_A": 2.6, "Voronoi_volume_A3": 11.6, "from_the_nearest_Cu_site_A": 0.98, "Bader_charge_e": -0.64}, "Cu_atom_farthest_off_a_site": {"height_A": 0.0, "neighbours_A": {"Cl": [2.17], "Cu": [2.26, 2.26, 2.27, 2.42, 2.43, 2.46, 2.47]}, "next_atom_beyond_those_A": 3.16, "Voronoi_volume_A3": 11.0, "from_the_nearest_Cu_site_A": 1.27}, "Cl_to_that_A": 2.17, "host_atoms_well_off_their_sites": 1, "over_the_lowest_form_eV": {"r²SCAN": 0.32}}], "lowest_form_over_the_lowest_state_of_Cl_here_eV": {"r²SCAN": 1.37, "PBEsol": 1.35, "RPBE": 1.29}, "main_hops": [{"hop": 1, "between_forms": ["B", "B"], "atoms_that_move_A": [["Cl", 2.23], ["Cu", 1.24], ["Cu", 1.24]], "Cl_at_the_top": {"height_A": 0.0, "neighbours_A": {"Cu": [2.17, 2.18, 2.24, 2.24, 2.47, 2.47]}, "next_atom_beyond_those_A": 3.21, "Voronoi_volume_A3": 12.3, "Bader_charge_e": -0.63}, "top_over_its_two_ends_eV": {"r²SCAN": [0.11, 0.11]}, "top_over_the_lowest_form_eV": {"r²SCAN": 0.43}}, {"hop": 2, "between_forms": ["B", "B"], "atoms_that_move_A": [["Cu", 1.63]], "Cu_at_the_top": {"height_A": 0.0, "neighbours_A": {"Cl": [2.12], "Cu": [2.25, 2.25]}, "next_atom_beyond_those_A": 2.61, "Voronoi_volume_A3": 11.8, "Bader_charge_e": 0.13}, "top_over_its_two_ends_eV": {"r²SCAN": [0.15, 0.15]}, "top_over_the_lowest_form_eV": {"r²SCAN": 0.47}}, {"hop": 3, "between_forms": ["B", "A"], "atoms_that_move_A": [["Cl", 2.63], ["Cu", 1.49]], "Cl_at_the_top": {"height_A": 0.62, "neighbours_A": {"Cu": [2.09, 2.11, 2.13, 2.44, 2.5, 2.56]}, "next_atom_beyond_those_A": 3.01, "Voronoi_volume_A3": 11.8, "Bader_charge_e": -0.62}, "top_over_its_two_ends_eV": {"r²SCAN": [0.72, 1.04]}, "top_over_the_lowest_form_eV": {"r²SCAN": 1.04}}], "lowest_route_along_[1-10]": {"hops_in_a_repeat": 2, "repeat_A": {"[1-10]": 2.53, "[33-2]": 0.0}, "highest_hop": 2, "migration_barrier_eV": {"r²SCAN": 0.47, "PBEsol": 0.55, "RPBE": 0.35}}, "lowest_route_along_[33-2]": {"hops_in_a_repeat": 2, "repeat_A": {"[1-10]": 1.26, "[33-2]": 4.19}, "highest_hop": 3, "migration_barrier_eV": {"r²SCAN": 1.04, "PBEsol": 1.11, "RPBE": 0.82}}}], "result": {"in the perfect crystal": {"carried_in_r²SCAN_by": "Cl in place of Cu, with one Cu vacancy", "activation_energy_eV": {"r²SCAN": 1.44, "PBEsol": 1.6, "RPBE": 1.24}}, "along [1-10]": {"carried_in_r²SCAN_by": "Cl in place of Cu, with one Cu vacancy", "activation_energy_eV": {"r²SCAN": 1.17, "PBEsol": 1.26, "RPBE": 0.99}}, "along [33-2]": {"carried_in_r²SCAN_by": "Cl in place of Cu, with one Cu vacancy", "activation_energy_eV": {"r²SCAN": 1.4, "PBEsol": 1.57, "RPBE": 1.19}}, "segregation_energy_eV_negative_if_bound": {"r²SCAN": -0.5, "PBEsol": -0.46, "RPBE": -0.42}, "easiest_top_over_the_lowest_state_in_the_perfect_crystal_eV": {"r²SCAN": 0.66, "PBEsol": 0.8, "RPBE": 0.57}, "easiest_direction_less_the_perfect_crystal_eV": {"r²SCAN": -0.27, "PBEsol": -0.33, "RPBE": -0.26}, "agreement": "The methods agree on the sign. In r²SCAN, PBEsol and RPBE the activation energy is lower along the boundary. They span 0.07 eV, or 21% of the largest.", "with_the_segregation_energy_counted": {"about": "That difference plus the segregation energy is the change in the activation energy of the flux of Cl, while it's dilute and in equilibrium with the perfect crystal. A strongly bound one soon fills its sites, and then gains less.", "easiest_direction_less_the_perfect_crystal_eV": {"r²SCAN": -0.78, "PBEsol": -0.79, "RPBE": -0.68}, "agreement": "The methods agree on the sign. In r²SCAN, PBEsol and RPBE that flux has a lower activation energy along the boundary. They span 0.11 eV, or 14% of the largest."}, "log10_rates": {"about": "The common logarithm of (kT/h) exp(−E/kT), per second, with that activation energy as E. The prefactor is assumed, and entropies and correlation are left out, so it may be off by a few powers of ten.", "at_100_C": {"easiest direction": {"r²SCAN": -2.9, "PBEsol": -4.1, "RPBE": -0.5, "spread": 3.6}, "perfect crystal": {"r²SCAN": -6.6, "PBEsol": -8.7, "RPBE": -3.9, "spread": 4.8}}, "at_400_C": {"easiest direction": {"r²SCAN": 4.4, "PBEsol": 3.7, "RPBE": 5.7, "spread": 2.0}, "perfect crystal": {"r²SCAN": 2.4, "PBEsol": 1.2, "RPBE": 3.9, "spread": 2.7}}}}, "structures": {"of": "Cl in place of Cu, with one Cu vacancy, at the boundary, relaxed in r²SCAN", "cell_A": [[5.0567, -8.3857, 0.0], [5.0567, 8.3857, 0.0], [0.0, 0.0, 24.0057]], "boundary_at_z_A": 12.0, "symbols": "Cu Cu Cu Cu Cu Cu Cu Cu Cu Cu Cu Cu Cu Cu Cu Cu Cu Cu Cu Cu Cu Cu Cu Cu Cu Cu Cu Cu Cu Cu Cu Cu Cu Cu Cu Cu Cu Cu Cu Cu Cu Cu Cu Cu Cu Cu Cu Cu Cu Cu Cu Cu Cu Cu Cu Cu Cu Cu Cu Cu Cu Cu Cu Cu Cu Cu Cu Cu Cu Cu Cu Cu Cu Cu Cu Cu Cu Cu Cu Cu Cu Cu Cu Cu Cu Cu Cu Cu Cu Cu Cu Cu Cu Cu Cu Cu Cu Cu Cu Cu Cu Cu Cu Cu Cu Cu Cu Cu Cu Cu Cu Cu Cu Cu Cu Cu Cu Cu Cu Cu Cu Cu Cu Cu Cu Cu Cu Cu Cu Cu Cu Cu Cu Cu Cu Cu Cu Cu Cu Cu Cu Cu Cu Cu Cu Cu Cu Cu Cu Cu Cu Cu Cu Cu Cu Cu Cu Cu Cu Cu Cu Cu Cu Cu Cu Cu Cu Cu Cu Cu Cu Cu Cu Cu Cl", "lowest_form_A": [[3.16, 2.12, 0.0], [1.9, 0.2, 1.2], [1.9, 0.2, 22.81], [5.69, 2.12, 0.0], [4.42, 0.2, 1.2], [4.42, 0.2, 22.81], [6.95, 6.31, 0.0], [5.69, 4.39, 1.2], [5.69, 4.39, 22.81], [6.95, -2.08, 0.0], [5.69, -4.0, 1.2], [5.69, -4.0, 22.81], [8.22, 2.12, 0.0], [6.95, 0.2, 1.2], [6.95, 0.2, 22.81], [9.48, 6.31, 0.0], [8.22, 4.39, 1.2], [8.22, 4.39, 22.81], [9.48, -2.08, 0.0], [8.22, -4.0, 1.2], [8.22, -4.0, 22.81], [10.75, 2.12, 0.0], [9.48, 0.2, 1.2], [9.48, 0.2, 22.81], [1.9, 2.47, 2.2], [0.64, 0.57, 3.33], [3.16, 2.86, 4.38], [1.9, 0.96, 5.48], [1.91, 3.25, 6.54], [0.65, 1.35, 7.63], [3.17, 3.63, 8.69], [1.91, 1.73, 9.78], [0.6, 1.95, 12.0], [1.92, 1.72, 14.22], [3.18, 3.62, 15.31], [0.65, 1.34, 16.38], [1.91, 3.24, 17.47], [1.9, 0.96, 18.53], [3.16, 2.86, 19.63], [0.64, 0.57, 20.68], [1.9, 2.47, 21.8], [4.42, 2.47, 2.2], [3.16, 0.57, 3.33], [5.7, 2.85, 4.37], [4.43, 0.95, 5.47], [4.44, 3.23, 6.52], [3.17, 1.34, 7.63], [5.7, 3.62, 8.67], [4.44, 1.72, 9.79], [4.48, 3.99, 10.79], [3.23, 1.96, 12.0], [4.49, 3.99, 13.21], [4.44, 1.72, 14.22], [5.7, 3.62, 15.34], [3.17, 1.35, 16.38], [4.44, 3.23, 17.48], [4.43, 0.95, 18.54], [5.7, 2.85, 19.64], [3.16, 0.57, 20.68], [4.42, 2.47, 21.8], [5.69, 6.66, 2.2], [4.43, 4.76, 3.32], [6.96, 7.04, 4.37], [5.7, 5.14, 5.47], [5.7, 7.43, 6.53], [4.43, 5.52, 7.63], [6.97, 7.8, 8.66], [5.7, 5.91, 9.79], [5.72, 8.18, 10.79], [4.46, 6.28, 12.0], [5.72, 8.18, 13.21], [5.7, 5.91, 14.21], [6.97, 7.8, 15.34], [4.43, 5.52, 16.38], [5.7, 7.43, 17.48], [5.7, 5.14, 18.53], [6.96, 7.04, 19.63], [4.43, 4.76, 20.68], [5.69, 6.66, 21.8], [5.69, -1.72, 2.2], [4.43, -3.62, 3.32], [6.96, -1.34, 4.37], [5.7, -3.24, 5.47], [5.7, -0.96, 6.52], [4.44, -2.86, 7.63], [6.97, -0.58, 8.68], [5.7, -2.47, 9.79], [5.7, -0.19, 10.8], [4.42, -2.09, 12.0], [5.7, -0.19, 13.2], [5.7, -2.47, 14.22], [6.97, -0.58, 15.33], [4.44, -2.86, 16.38], [5.7, -0.96, 17.48], [5.7, -3.24, 18.54], [6.96, -1.34, 19.64], [4.43, -3.62, 20.68], [5.69, -1.72, 21.8], [6.95, 2.47, 2.2], [5.69, 0.57, 3.33], [8.22, 2.85, 4.37], [6.96, 0.95, 5.46], [6.96, 3.24, 6.53], [5.7, 1.33, 7.62], [8.23, 3.62, 8.67], [6.97, 1.71, 9.79], [6.97, 3.99, 10.81], [5.72, 2.08, 12.0], [6.98, 3.99, 13.2], [6.97, 1.71, 14.21], [8.24, 3.62, 15.34], [5.71, 1.33, 16.38], [6.97, 3.24, 17.48], [6.96, 0.95, 18.54], [8.22, 2.85, 19.64], [5.69, 0.57, 20.68], [6.95, 2.47, 21.8], [8.22, 6.66, 2.2], [6.96, 4.76, 3.33], [9.49, 7.04, 4.37], [8.23, 5.14, 5.47], [8.23, 7.43, 6.53], [6.97, 5.53, 7.62], [9.49, 7.82, 8.66], [8.24, 5.91, 9.8], [8.22, 8.18, 10.8], [6.97, 6.26, 12.0], [8.22, 8.18, 13.21], [8.24, 5.91, 14.21], [9.49, 7.82, 15.34], [6.97, 5.53, 16.38], [8.23, 7.43, 17.48], [8.23, 5.14, 18.53], [9.49, 7.04, 19.64], [6.96, 4.76, 20.68], [8.22, 6.66, 21.8], [8.22, -1.72, 2.2], [6.96, -3.62, 3.32], [9.49, -1.34, 4.37], [8.22, -3.24, 5.47], [8.23, -0.96, 6.52], [6.97, -2.86, 7.64], [9.5, -0.57, 8.66], [8.24, -2.47, 9.79], [8.25, -0.19, 10.8], [6.97, -1.99, 12.0], [8.25, -0.2, 13.21], [8.24, -2.48, 14.21], [9.5, -0.57, 15.34], [6.97, -2.86, 16.36], [8.23, -0.96, 17.48], [8.22, -3.24, 18.54], [9.49, -1.34, 19.64], [6.96, -3.62, 20.68], [8.22, -1.72, 21.8], [9.48, 2.47, 2.2], [8.22, 0.57, 3.33], [10.75, 2.86, 4.38], [9.49, 0.95, 5.47], [9.49, 3.24, 6.52], [8.23, 1.33, 7.62], [10.76, 3.63, 8.69], [9.5, 1.72, 9.78], [9.46, 3.99, 10.79], [8.23, 2.08, 12.0], [9.46, 3.99, 13.21], [9.51, 1.72, 14.22], [10.77, 3.63, 15.32], [8.23, 1.33, 16.38], [9.49, 3.23, 17.48], [9.49, 0.95, 18.54], [10.75, 2.86, 19.63], [8.22, 0.57, 20.68], [9.48, 2.47, 21.8], [1.89, 4.0, 12.0]], "top_of_the_easiest_route_A": [[3.16, 2.12, 0.0], [1.9, 0.2, 1.2], [1.9, 0.2, 22.81], [5.69, 2.12, 0.0], [4.42, 0.2, 1.2], [4.42, 0.2, 22.81], [6.95, 6.31, 0.0], [5.69, 4.39, 1.2], [5.69, 4.39, 22.81], [6.95, -2.08, 0.0], [5.69, -4.0, 1.2], [5.69, -4.0, 22.81], [8.22, 2.12, 0.0], [6.95, 0.2, 1.2], [6.95, 0.2, 22.81], [9.48, 6.31, 0.0], [8.22, 4.39, 1.2], [8.22, 4.39, 22.81], [9.48, -2.08, 0.0], [8.22, -4.0, 1.2], [8.22, -4.0, 22.81], [10.75, 2.12, 0.0], [9.48, 0.2, 1.2], [9.48, 0.2, 22.81], [1.9, 2.47, 2.2], [0.64, 0.57, 3.32], [3.17, 2.85, 4.38], [1.9, 0.94, 5.47], [1.91, 3.23, 6.54], [0.64, 1.32, 7.62], [3.2, 3.6, 8.7], [1.91, 1.64, 9.76], [0.62, 1.94, 12.03], [2.72, 3.92, 13.15], [1.95, 1.75, 14.19], [3.23, 3.65, 15.41], [0.67, 1.36, 16.38], [1.91, 3.25, 17.49], [1.92, 0.96, 18.54], [3.17, 2.86, 19.64], [0.64, 0.57, 20.68], [1.9, 2.47, 21.8], [4.42, 2.47, 2.2], [3.16, 0.57, 3.33], [5.69, 2.84, 4.37], [4.43, 0.94, 5.48], [4.44, 3.23, 6.53], [3.17, 1.33, 7.63], [5.68, 3.61, 8.72], [4.45, 1.71, 9.8], [4.52, 3.96, 11.0], [3.26, 1.84, 11.97], [4.44, 1.82, 14.16], [5.71, 3.64, 15.33], [3.19, 1.35, 16.38], [4.46, 3.25, 17.5], [4.44, 0.96, 18.54], [5.71, 2.86, 19.64], [3.17, 0.57, 20.68], [4.43, 2.47, 21.81], [5.69, 6.66, 2.2], [4.43, 4.76, 3.32], [6.96, 7.04, 4.37], [5.69, 5.14, 5.47], [5.69, 7.42, 6.52], [4.43, 5.51, 7.63], [6.95, 7.77, 8.66], [5.69, 5.87, 9.83], [5.71, 8.14, 10.82], [4.45, 6.26, 12.06], [5.73, 8.16, 13.23], [5.7, 5.9, 14.23], [6.98, 7.82, 15.35], [4.46, 5.55, 16.41], [5.72, 7.44, 17.5], [5.72, 5.15, 18.55], [6.97, 7.05, 19.64], [4.43, 4.77, 20.68], [5.69, 6.67, 21.8], [5.69, -1.72, 2.2], [4.43, -3.63, 3.32], [6.96, -1.35, 4.37], [5.7, -3.25, 5.47], [5.7, -0.97, 6.53], [4.43, -2.87, 7.62], [6.97, -0.59, 8.68], [5.66, -2.44, 9.76], [5.69, -0.21, 10.82], [4.42, -2.09, 12.02], [5.69, -0.18, 13.22], [5.74, -2.5, 14.2], [6.97, -0.56, 15.35], [4.46, -2.86, 16.36], [5.71, -0.94, 17.48], [5.7, -3.23, 18.54], [6.96, -1.33, 19.64], [4.43, -3.62, 20.68], [5.69, -1.72, 21.8], [6.95, 2.47, 2.2], [5.69, 0.57, 3.33], [8.22, 2.84, 4.37], [6.96, 0.94, 5.47], [6.95, 3.23, 6.53], [5.7, 1.32, 7.63], [8.22, 3.6, 8.66], [6.98, 1.7, 9.8], [6.98, 3.96, 10.82], [5.75, 2.04, 12.01], [6.89, 3.98, 13.2], [6.97, 1.73, 14.22], [8.24, 3.62, 15.33], [5.7, 1.36, 16.36], [6.98, 3.24, 17.48], [6.96, 0.96, 18.53], [8.24, 2.86, 19.63], [5.7, 0.57, 20.68], [6.96, 2.47, 21.8], [8.22, 6.66, 2.2], [6.95, 4.76, 3.32], [9.48, 7.04, 4.37], [8.22, 5.14, 5.47], [8.22, 7.42, 6.53], [6.95, 5.51, 7.62], [9.49, 7.81, 8.66], [8.21, 5.88, 9.79], [8.22, 8.12, 10.79], [6.96, 6.23, 12.02], [8.23, 8.16, 13.23], [8.23, 5.9, 14.22], [9.5, 7.83, 15.34], [6.98, 5.53, 16.39], [8.24, 7.44, 17.48], [8.24, 5.15, 18.53], [9.49, 7.05, 19.64], [6.97, 4.77, 20.68], [8.22, 6.67, 21.81], [8.22, -1.72, 2.2], [6.96, -3.63, 3.32], [9.48, -1.35, 4.37], [8.23, -3.25, 5.47], [8.22, -0.96, 6.52], [6.97, -2.87, 7.64], [9.5, -0.59, 8.67], [8.28, -2.48, 9.8], [8.24, -0.21, 10.82], [7.0, -1.99, 12.08], [8.26, -0.18, 13.23], [8.27, -2.42, 14.28], [9.52, -0.55, 15.36], [6.98, -2.84, 16.39], [8.24, -0.94, 17.49], [8.23, -3.23, 18.55], [9.5, -1.33, 19.64], [6.96, -3.62, 20.68], [8.22, -1.72, 21.8], [9.48, 2.47, 2.2], [8.22, 0.56, 3.32], [10.75, 2.85, 4.37], [9.49, 0.94, 5.46], [9.48, 3.22, 6.51], [8.23, 1.32, 7.62], [10.73, 3.58, 8.62], [9.5, 1.68, 9.79], [9.4, 3.97, 10.79], [8.24, 2.07, 12.02], [9.44, 3.98, 13.21], [9.52, 1.72, 14.22], [10.82, 3.64, 15.26], [8.24, 1.35, 16.38], [9.51, 3.25, 17.46], [9.5, 0.96, 18.53], [10.76, 2.86, 19.63], [8.22, 0.58, 20.68], [9.49, 2.47, 21.8], [1.69, 4.13, 11.12]]}, "run_times": ["search for forms and paths on the learned potential PET-MAD, 22 runs (107 to 177 atoms): 2 to 2,142 s each on 8 vCPUs (AMD EPYC, Intel Xeon).", "search for forms and paths on the learned potential PET-MAD, 2 runs (175 to 177 atoms): 1,870 to 4,804 s each on 16 vCPUs (AMD EPYC).", "r²SCAN relaxations of forms, paths and saddles in the DFT code, 33 runs (175 to 177 atoms): 72 to 2,271 s each on 16 vCPUs (AMD EPYC, Intel Xeon).", "r²SCAN single point, with a search for lower electronic states, in the DFT code, 13 runs (107 to 176 atoms): 32 to 62 s each on one H100.", "PBEsol stresses of the perfect crystal, for its lattice, in the DFT code (1 atoms): 4 s on 16 vCPUs (AMD EPYC).", "PBEsol single point, with a search for lower electronic states, in the DFT code, 10 runs (175 to 177 atoms): 26 to 35 s each on one H100.", "RPBE stresses of the perfect crystal, for its lattice, in the DFT code (1 atoms): 5 s on 16 vCPUs (AMD EPYC).", "RPBE single point, with a search for lower electronic states, in the DFT code, 10 runs (175 to 177 atoms): 27 to 34 s each on one H100.", "r²SCAN single point, with a search for lower electronic states, in the DFT code, 7 runs (108 to 177 atoms): 371 to 1,944 s each on 16 vCPUs (AMD EPYC, Intel Xeon).", "PBEsol single point, with a search for lower electronic states, in the DFT code (176 atoms): 1,418 s on 16 vCPUs (Intel Xeon).", "RPBE single point, with a search for lower electronic states, in the DFT code (176 atoms): 633 s on 16 vCPUs (AMD EPYC).", "r²SCAN relaxations of forms, paths and saddles in the DFT code, 5 runs (107 to 108 atoms): 131 to 845 s each on 8 vCPUs (AMD EPYC, Intel Xeon).", "PBEsol single point, with a search for lower electronic states, in the DFT code, 4 runs (107 to 108 atoms): 364 to 733 s each on 8 vCPUs (AMD EPYC, Intel Xeon).", "RPBE single point, with a search for lower electronic states, in the DFT code, 4 runs (107 to 108 atoms): 389 to 1,819 s each on 8 vCPUs (AMD EPYC, AMD EPYC 9755, Intel Xeon)."]}